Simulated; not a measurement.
{"material": "P-3m1 Sc₂C(0001) on P6₃mc ZnO(0001)A", "family": "metals on semiconductors and insulators", "design": {"substrate": "ZnO", "film": "Sc2C", "fit": 1}, "method": "One abrupt interface between two stoichiometric slabs in vacuum, at 0 K, with the film strained to the substrate. Indices are on the axes of each space group's standard setting. Each crystal was relaxed beforehand in r²SCAN+rVV10 in VASP. The learned potential PET-MAD ranked its faces and endings, and with D3 chose the arrangement, and but for magnetic metals and some other magnets set the film's thinning and inner displacements and each slab's far face, which DFT holds as they are. r²SCAN+rVV10 in our DFT code (PAW, 480 eV, dipole correction) relaxed up to 6 Å on each side of the interface, and the same atoms of each slab alone, for up to three pairs of endings. The values are those of the pair with the highest work of separation less the cost of its two cuts, which is the potential's less what the bare slabs gain in DFT. Band edges are those of the unstrained bulk crystals in HSE06, plus any spin–orbit shift from r²SCAN in VASP, lined up by the atoms' potentials in each slab's middle, and followed to the interface along any field there.", "check_against_measurements": {"summary": "The barriers were compared with published measurements on 249 pairs, whatever face was measured and with a pair's two barriers related by its measured gap, and were 0.45 eV off for electrons and 0.53 for holes (root mean square), with the largest misses on wide gaps. Their differences between two substrates under one metal beat predicting none, though for electrons only narrowly without the gaps of over 5 eV, but those between two metals on one substrate didn't: they were 0.44 eV off against 0.38, though 70% of those measured at 0.2 eV or more had the right sign. The works were compared with those of 62 pairs, mostly from liquid drops on ceramics or glass and then raised by 28% (the median by which the solid metals' calculated surface energies exceed their liquids' measured surface tensions), and were 0.76 J/m² too high on average, most of all on nitrides, SiC and diamond, and their differences were worse than predicting none (1.04 against 0.54 J/m²). The dipole is unchecked. Where two metals' barriers were calculated to differ by 0.65 eV or more, the measured difference was typically a third of that, so a ranking of metals is the calculation's, and may not hold in real contacts. The 25 electron barriers that were calculated at 0.6 eV or less, with 1.5 eV or more for holes, were 0.5 eV too low on average. About a fifth of the library was added after this comparison: most of its magnets, ordered alloys and semimetals, every crystal of over 24 atoms, and those with Pr, Nd or a noble gas. Eleven electron barriers with those metals, seven of them Cr's, were then 0.77 eV off, or 0.43 without Cr on BN, which was 2.2 eV too low. Three more were stopped unfinished.", "properties": {"electron barrier": {"bar": "missed, with an error in a change of substrate of 0.63 eV, against a bar of 0.40 and 1.31 for predicting no change", "least_change_taken_as_resolved": "0.65 eV"}, "hole barrier": {"bar": "missed, with an error in a change of substrate of 0.80 eV, against a bar of 0.40 and 1.71 for predicting no change", "least_change_taken_as_resolved": "0.8 eV"}}, "failed": {"a barrier's change between two metals on one substrate": "an error of 0.44 eV, against a bar of 0.40 and 0.38 for predicting no change", "work of separation": "an error in a change of 1.04 J/m², against a bar of 0.45 and 0.54 for predicting no change"}}, "known_limit": "Against measurements of liquid metals on crystals with a gap, this method's works of separation did worse than predicting no change. They are those of ideal, clean faces, and can be many times the measured ones, above all on diamond, SiC and nitrides.", "warnings": ["Nothing tests how far the two crystals would react in time, or whether this interface could be grown. Other faces, endings or oxygen contents can give very different values."], "caution": "Some of these results are doubtful; see the notes after them.", "substrate": {"formula": "ZnO", "space_group": "P6_3mc", "lattice_lengths_A": [3.232, 3.232, 5.202], "face": "(0001)A", "cells_in_the_ending": 4, "outer_planes_before_relaxing": "O, Zn₄ at 2.0 Å, O₄ at 2.6 Å", "on_the_relaxed_bare_face": "each element's outermost atom lies at a depth of 0.0 Å for O and 1.0 Å for Zn", "hse06_gap_eV": 2.52, "r2scan_rvv10_gap_without_spin_orbit_coupling_eV": 1.19, "spin_orbit_coupling_included": true, "bare_ionisation_energy_eV": 7.41, "bare_electron_affinity_eV": 4.88}, "film": {"formula": "Sc2C", "space_group": "P-3m1", "lattice_lengths_A": [3.322, 3.322, 5.645], "face": "(0001)", "cells_in_the_ending": 1, "outer_planes_before_relaxing": "Sc, C at 1.2 Å, Sc at 2.5 Å", "on_the_relaxed_bare_face": "each element's outermost atom lies at a depth of 0.0 Å for Sc and 1.1 Å for C", "note": "The lattice lengths are the unstrained crystal's, and the bare levels the strained film's.", "bare_work_function_eV": 4.38}, "fit": "4 cells of Sc₂C(0001) on 4 of ZnO(0001)A, with [1-210] along [11-20], in 36.2 Å² and 108 atoms; the film is strained by −2.7% and −2.7% in the plane and +0.5% along its normal", "values": {"electron_barrier_eV": 0.81, "hole_barrier_eV": 1.71, "work_of_separation_J_per_m2": 3.51, "shortest_distance_across_A": 2.03, "interface_dipole_eV": -1.31}, "standard_errors": {"electron_barrier_eV": 0.06, "hole_barrier_eV": 0.06, "interface_dipole_eV": 0.06}, "definitions": {"electron_barrier_eV": "The substrate's conduction edge less the Fermi level.", "hole_barrier_eV": "The Fermi level less the substrate's valence edge.", "work_of_separation_J_per_m2": "The energy to part the interface into two relaxed slabs, with the film still strained.", "shortest_distance_across_A": "The shortest distance between an atom of the substrate and one of the film.", "interface_dipole_eV": "How far joining raises the film's levels against the substrate's, from where a common vacuum level puts them.", "standard_errors": "Rough allowances for tied endings, a field in a slab, charge in r²SCAN's bands or a semimetal's gap on the k-mesh. They aren't statistical, and leave out the method's own error."}, "search": ["the learned potential PET-MAD, with D3's dispersion, relaxed 32 placings of 2 pairs of endings, and has a work of separation of 3.81 J/m² for this one", "ZnO(0001)A is made neutral by a partly filled outer plane, and ends, before relaxing and in 4 cells of its face, in O, Zn₄ at 2.0 Å, O₄ at 2.6 Å", "Sc₂C ends, before relaxing and in one cell of its face, in Sc, C at 1.2 Å, Sc at 2.5 Å"], "other_endings": ["in the same DFT with ZnO ending in Zn₃, O₄ at 0.6 Å, Zn₄ at 2.6 Å, which ranks 1.34 J/m² behind: electron barrier −0.54 eV, hole barrier 3.06 eV, dipole +1.32 eV and work of separation 2.14 J/m², with a bare ionisation energy of 6.13 eV for ZnO and Sc–O nearest across (its joined cell's furthest atom, of Sc, moved 1.90 Å; less sure, for charge in r²SCAN's own bands, a negative barrier, states deep in a bare slab's gap, a rearranged joined cell and a rearranged bare slab)"], "bonding": "shortest distance across 2.03 Å (Sc–O, the film's atom first); contacts within 1.17 times their covalent radii and 0.7 Å of both atoms' shortest: Sc–O 8.3 per nm² at 2.03 Å, Sc–Zn 8.3 per nm² at 3.11–3.12 Å", "structure": {"cell_A": [[6.464, 0.0, 0.0], [-3.232, 5.598, 0.0], [0.0, 0.0, 51.2]], "symbols": "O O O Zn Zn Zn Zn O O O O Zn Zn Zn Zn O O O O Zn Zn Zn Zn O O O O Zn Zn Zn Zn O O O O Zn Zn Zn Zn O O O O Zn Zn Zn Zn O O O O Zn Zn Zn Zn O O O O Zn Zn Zn Zn O O O O Zn Zn Zn Zn O Sc C Sc Sc C Sc Sc C Sc Sc C Sc Sc C Sc Sc C Sc Sc C Sc Sc C Sc Sc C Sc Sc C Sc Sc C Sc Sc C Sc", "substrate_atoms": 72, "positions_from_the_learned_potential_A": [[3.26, 3.75, 6.84], [1.61, 0.9, 6.84], [-0.03, 3.75, 6.84], [1.61, 4.39, 7.41], [2.99, 2.0, 7.42], [-1.62, 4.67, 7.35], [0.24, 2.0, 7.42], [1.62, 4.68, 9.35], [3.24, 1.86, 9.35], [-1.62, 4.67, 9.4], [-0.01, 1.86, 9.36], [4.85, 0.93, 10.0], [3.25, 3.74, 9.99], [1.62, 0.91, 9.99], [-0.02, 3.74, 9.99], [4.85, 0.93, 11.96], [3.23, 3.73, 11.96], [1.62, 0.93, 11.96], [-0.0, 3.73, 11.96], [1.62, 4.66, 12.59], [3.23, 1.87, 12.59], [-1.62, 4.66, 12.59], [-0.0, 1.87, 12.59], [1.62, 4.66, 14.57], [3.23, 1.87, 14.57], [-1.62, 4.66, 14.57], [-0.0, 1.87, 14.57], [4.85, 0.93, 15.19], [3.23, 3.73, 15.19], [1.62, 0.93, 15.19], [-0.0, 3.73, 15.19], [4.85, 0.93, 17.17], [3.23, 3.73, 17.17], [1.62, 0.93, 17.17], [-0.0, 3.73, 17.17], [1.62, 4.66, 17.79], [3.23, 1.87, 17.79], [-1.62, 4.66, 17.79], [-0.0, 1.87, 17.79], [1.62, 4.66, 19.77], [3.23, 1.87, 19.77], [-1.62, 4.66, 19.77], [-0.0, 1.87, 19.77], [4.85, 0.93, 20.39], [3.23, 3.73, 20.39], [1.62, 0.93, 20.39], [-0.0, 3.73, 20.39], [4.85, 0.93, 22.37], [3.23, 3.73, 22.37], [1.62, 0.93, 22.37], [-0.0, 3.73, 22.37], [1.62, 4.66, 22.99], [3.23, 1.87, 22.99], [-1.62, 4.66, 22.99], [-0.0, 1.87, 22.99], [1.63, 4.66, 24.97], [3.23, 1.88, 24.97], [-1.64, 4.66, 24.97], [-0.01, 1.87, 24.99], [4.82, 0.92, 25.56], [3.23, 3.73, 25.63], [1.63, 0.92, 25.56], [-0.0, 3.76, 25.56], [4.79, 0.91, 27.54], [3.22, 3.73, 27.61], [1.65, 0.91, 27.54], [-0.01, 3.79, 27.54], [1.6, 4.67, 28.34], [3.22, 1.85, 28.33], [-1.61, 4.67, 28.33], [-0.01, 1.87, 27.85], [-0.01, 1.87, 29.82], [4.45, 1.17, 44.36], [2.83, 2.1, 43.16], [4.45, 3.04, 41.87], [4.43, 1.16, 38.84], [2.81, 2.1, 37.59], [4.43, 3.03, 36.34], [3.22, 1.86, 33.28], [1.61, 2.82, 32.11], [3.22, 3.74, 30.81], [-0.4, 3.97, 44.36], [-2.02, 4.9, 43.16], [2.83, 0.24, 41.87], [-0.42, 3.96, 38.84], [-2.03, 4.9, 37.59], [2.81, 0.23, 36.34], [-1.62, 4.68, 33.28], [3.21, 5.59, 32.11], [1.54, 0.97, 30.76], [1.21, 1.17, 44.36], [-0.4, 2.1, 43.16], [1.21, 3.04, 41.87], [1.2, 1.16, 38.84], [-0.42, 2.1, 37.59], [1.2, 3.03, 36.34], [-0.02, 1.87, 33.33], [4.82, 2.81, 32.11], [-0.01, 3.67, 30.76], [2.83, 3.97, 44.36], [1.21, 4.9, 43.16], [6.06, 0.24, 41.87], [2.81, 3.96, 38.84], [1.2, 4.9, 37.59], [6.05, 0.23, 36.34], [1.59, 4.68, 33.28], [3.21, 0.01, 32.06], [4.89, 0.97, 30.76]], "relaxed_positions_A": [[3.26, 3.75, 6.84], [1.61, 0.9, 6.84], [-0.03, 3.75, 6.84], [1.61, 4.39, 7.41], [2.99, 2.0, 7.42], [-1.62, 4.67, 7.35], [0.24, 2.0, 7.42], [1.62, 4.68, 9.35], [3.24, 1.86, 9.35], [-1.62, 4.67, 9.4], [-0.01, 1.86, 9.36], [4.85, 0.93, 10.0], [3.25, 3.74, 9.99], [1.62, 0.91, 9.99], [-0.02, 3.74, 9.99], [4.85, 0.93, 11.96], [3.23, 3.73, 11.96], [1.62, 0.93, 11.96], [0.0, 3.73, 11.96], [1.62, 4.66, 12.59], [3.23, 1.87, 12.59], [-1.62, 4.66, 12.59], [0.0, 1.87, 12.59], [1.62, 4.66, 14.57], [3.23, 1.87, 14.57], [-1.62, 4.66, 14.57], [0.0, 1.87, 14.57], [4.85, 0.93, 15.19], [3.23, 3.73, 15.19], [1.62, 0.93, 15.19], [0.0, 3.73, 15.19], [4.85, 0.93, 17.17], [3.23, 3.73, 17.17], [1.62, 0.93, 17.17], [0.0, 3.73, 17.17], [1.62, 4.66, 17.79], [3.23, 1.87, 17.79], [-1.62, 4.66, 17.79], [0.0, 1.87, 17.79], [1.62, 4.66, 19.77], [3.23, 1.87, 19.77], [-1.62, 4.66, 19.77], [0.0, 1.87, 19.77], [4.85, 0.93, 20.39], [3.23, 3.73, 20.39], [1.62, 0.93, 20.39], [0.0, 3.73, 20.39], [4.85, 0.93, 22.37], [3.23, 3.73, 22.37], [1.62, 0.93, 22.37], [0.0, 3.73, 22.37], [1.62, 4.66, 22.99], [3.23, 1.87, 22.99], [-1.62, 4.66, 22.99], [0.0, 1.87, 22.99], [1.62, 4.66, 24.96], [3.22, 1.89, 24.96], [-1.64, 4.66, 24.96], [-0.01, 1.87, 24.99], [4.81, 0.92, 25.57], [3.22, 3.74, 25.65], [1.63, 0.92, 25.57], [-0.01, 3.77, 25.57], [4.78, 0.92, 27.54], [3.21, 3.74, 27.62], [1.64, 0.92, 27.54], [-0.02, 3.79, 27.54], [1.58, 4.68, 28.35], [3.21, 1.86, 28.34], [-1.62, 4.68, 28.34], [-0.02, 1.88, 27.87], [-0.03, 1.88, 29.87], [4.93, 0.9, 44.49], [3.31, 1.83, 43.28], [4.93, 2.77, 42.0], [4.91, 0.89, 38.96], [3.3, 1.82, 37.71], [4.91, 2.76, 36.46], [3.2, 1.87, 33.3], [1.6, 2.82, 32.15], [3.2, 3.75, 30.83], [0.08, 3.7, 44.49], [-1.54, 4.63, 43.28], [3.31, -0.03, 42.0], [0.06, 3.69, 38.96], [-1.55, 4.62, 37.71], [3.3, -0.04, 36.46], [-1.63, 4.69, 33.3], [3.2, 5.6, 32.15], [1.54, 0.97, 30.77], [1.7, 0.9, 44.49], [0.08, 1.83, 43.28], [1.7, 2.77, 42.0], [1.68, 0.89, 38.96], [0.06, 1.82, 37.71], [1.68, 2.76, 36.46], [-0.03, 1.88, 33.32], [4.81, 2.82, 32.15], [-0.03, 3.69, 30.77], [3.31, 3.7, 44.49], [1.69, 4.63, 43.28], [6.54, -0.03, 42.0], [3.3, 3.69, 38.96], [1.68, 4.62, 37.71], [6.53, -0.04, 36.46], [1.58, 4.69, 33.29], [3.2, 0.01, 32.14], [4.87, 0.97, 30.77]], "largest_force_eV_per_A": 0.026}, "notes_on_the_results": {"warnings": ["The slab of ZnO carries a field, by which its levels are put 0.37 eV higher at the interface than in its middle. The values are less sure for that.", "Alone, the slab of ZnO has states deep in its gap, as a face that isn't fully reconstructed does. Its bare levels, the dipole and the work may therefore be far from a real surface's, and so may the line-up where the crystals hardly bond.", "The joined cell has rearranged, moving an atom of Sc in Sc₂C by 2.0 Å, and another search could end elsewhere.", "Alone, the slab of ZnO has rearranged, moving an atom of O by 2.0 Å. Its bare levels are that slab's, and the work is measured against it.", "Alone, the slab of Sc₂C has rearranged, moving an atom of Sc by 1.8 Å, much as in the joined cell. Its bare levels are that slab's, and the work is measured against it."]}, "run_times": ["structure search with the learned potential PET-MAD and D3 (108 atoms): 270 s on 16 vCPUs (AMD EPYC).", "r²SCAN+rVV10 potentials and edges of a bulk crystal in our DFT code (4 atoms): 4 s on 16 vCPUs (AMD EPYC).", "HSE06 band edges of a bulk crystal in our DFT code (4 atoms): 13 s on 16 vCPUs (Intel Xeon).", "r²SCAN+rVV10 relaxation of a slab in our DFT code, 4 runs (72 to 108 atoms): 94 to 720 s each on 16 vCPUs (AMD EPYC, Intel Xeon).", "r²SCAN+rVV10 single point of a slab in our DFT code, 4 runs (72 to 108 atoms): 63 to 337 s each on 16 vCPUs (AMD EPYC, Intel Xeon).", "r²SCAN+rVV10 relaxation of a slab in our DFT code (36 atoms): 235 s on 16 vCPUs (AMD EPYC).", "r²SCAN+rVV10 single point of a slab in our DFT code (36 atoms): 67 s on 16 vCPUs (AMD EPYC)."]}